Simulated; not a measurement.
{"property": "segregation of a dopant, solute or vacancy to a planar fault", "host": "NiAl", "host_structure": "B2", "fault": "antiphase boundary on (1 1 0), with a shift of 1/2[1 -1 1]", "guest": "Ni on a site of Al", "series": ["Guests on sites of Al at the antiphase boundary on (1 1 0), with a shift of 1/2[1 -1 1] in B2 NiAl"], "definition": "A segregation energy is that of the cell with the guest at a site, less that with it at the reference, 11.2 Å from the fault's middle. A negative one means that the fault binds the guest. As the clean fault relaxed, its two sides moved 0.8 Å sideways from the ideal structure's.", "method": "r²SCAN, with plane waves and PAW, in a fixed periodic cell of 144 sites, in which the faults lie 24 Å apart and the guest 8.1 Å from its images. The learned potential PET-MAD, which knows no charge, relaxed 15 starts, with the guest or its neighbours pushed off each site. r²SCAN relaxed every atom, from each ideal site, keeping each start's symmetry. The plane waves faded out smoothly about a cutoff of 480 eV, with Gaussian smearing of 0.2 eV, and energies are taken to zero width. It was relaxed on 3×3×1 k-points, and its energy is on 9×8×2. The DFT code's search for lower electronic states ran on each final structure, on the coarser mesh, and included magnetic ones. PBEsol and RPBE repeated the main sites as single points on r²SCAN's structures, at 360 and 360 eV. The structures were scaled by 0.999 for PBEsol and 1.018 for RPBE, which brings the pure host to that functional's own volume. There is no spin–orbit coupling, and no vibration or temperature. Neighbours are listed out to 3.03 Å, or to 1.22 times the nearest one's distance if that is more.", "known_errors": "These segregation energies haven't been checked against measurements. Wider or longer cells, or denser k-meshes, moved the energies of ten substitutional solutes in nonmagnetic elemental metals by 0.005 eV (5%) on average, and at most by 0.02. Larger cells weren't tried in compounds. A search with three times the starts and no symmetry changed one of 13 cases drawn at random, none of them an interstitial, by over 0.01 eV. That was Ni in TiN, by 0.06, which can leave its site in several directions. A metal's expansion is an estimate, corrected by the finer mesh's stress and a guessed stiffness, and can differ by 0.05 Å from its relaxed structure's.", "doubts": ["Some of these results are doubtful; see the notes after them."], "segregation_energy_on_the_site_nearest_the_fault's_middle_eV": {"r2SCAN": -0.216, "PBEsol": -0.191, "RPBE": -0.176}, "agreement": "The methods agree on the sign. They span 0.04, or 21% of their mean size.", "sites": [{"height_ang": -1.08, "segregation_energy_eV": {"r2SCAN": -0.216, "PBEsol": -0.191, "RPBE": -0.176}, "r2SCAN": {"without_the_guest": {"neighbours_ang": "2 Ni at 2.449, 2 Ni at 2.477, 2 Ni at 2.484, 1 Ni at 2.497, 2 Al at 2.736, 2 Al at 2.827, 2 Al at 2.864", "bader_charge_e": 1.84}, "neighbours_ang": "3 Ni at 2.504, 2 Ni at 2.508, 2 Al at 2.529, 2 Ni at 2.545, 1 Al at 2.790, 2 Al at 2.804, 1 Al at 2.855", "move_off_the_site_ang": 0.12, "bader_charge_e": -0.5, "segregation_on_the_coarser_mesh_eV": -0.156}}, {"height_ang": -3.05, "segregation_energy_eV": {"r2SCAN": -0.009, "PBEsol": -0.009, "RPBE": -0.001}, "r2SCAN": {"without_the_guest": {"neighbours_ang": "2 Ni at 2.468, 6 Ni at 2.481, 2 Al at 2.827, 3 Al at 2.863, 1 Al at 2.890", "bader_charge_e": 1.96}, "neighbours_ang": "2 Ni at 2.474, 2 Ni at 2.494, 4 Ni at 2.501, 1 Al at 2.729, 1 Al at 2.746, 1 Al at 2.801, 2 Al at 2.812, 1 Al at 2.876", "move_off_the_site_ang": 0.03, "bader_charge_e": -0.22, "segregation_on_the_coarser_mesh_eV": 0.043}}, {"height_ang": -5.09, "segregation_energy_eV": {"r2SCAN": -0.027}, "r2SCAN": {"without_the_guest": {"neighbours_ang": "4 Ni at 2.478, 4 Ni at 2.482, 3 Al at 2.859, 2 Al at 2.864, 1 Al at 2.890", "bader_charge_e": 1.93}, "neighbours_ang": "4 Ni at 2.493, 2 Ni at 2.498, 2 Ni at 2.505, 1 Al at 2.772, 1 Al at 2.786, 1 Al at 2.794, 2 Al at 2.809, 1 Al at 2.860", "move_off_the_site_ang": 0.02, "bader_charge_e": -0.22, "segregation_on_the_coarser_mesh_eV": 0.003}}, {"height_ang": -9.14, "segregation_energy_eV": {"r2SCAN": 0.03}, "r2SCAN": {"without_the_guest": {"neighbours_ang": "8 Ni at 2.479, 5 Al at 2.864, 1 Al at 2.869", "bader_charge_e": 1.94}, "neighbours_ang": "5 Ni at 2.497, 3 Ni at 2.503, 1 Al at 2.789, 2 Al at 2.799, 2 Al at 2.806, 1 Al at 2.812", "move_off_the_site_ang": 0.0, "bader_charge_e": -0.22, "segregation_on_the_coarser_mesh_eV": 0.047}}, {"height_ang": -11.16, "role": "the reference", "stands_at_eV": 0.0, "r2SCAN": {"without_the_guest": {"neighbours_ang": "8 Ni at 2.481, 6 Al at 2.864", "bader_charge_e": 1.94}, "neighbours_ang": "8 Ni at 2.500, 3 Al at 2.796, 3 Al at 2.806", "move_off_the_site_ang": 0.0, "bader_charge_e": -0.22}}], "relaxation_volume_at_the_reference_from_the_cell's_pressure_r2SCAN_ang3": -3.0, "clean_fault_r2SCAN": {"energy_mJ_per_m2": 550, "expansion_along_the_normal_ang": 0.09, "volume_for_each_site_ang3": 11.79}, "perfect_crystal_r2SCAN": {"space_group": "Pm-3m (221)", "unstrained_cell_to_which_the_indices_refer": {"a_ang": 2.864, "b_ang": 2.864, "c_ang": 2.864, "alpha": 90.0, "beta": 90.0, "gamma": 90.0}, "bulk_modulus_at_fixed_shape_and_sites_GPa": 176}, "structures_r2SCAN": {"about": "The atoms are those nearest the guest, in Å from it, with z along the fault's normal.", "cell_ang": [[0.0, 8.1, 0.0], [-8.592, 0.0, 0.0], [-1.432, -2.842, 24.389]], "at_a_height_of_-1.08_ang": ["Ni 0.000 0.000 0.000", "Ni -1.411 2.067 -0.028", "Ni 1.410 2.067 -0.028", "Ni -1.471 -2.028 -0.064", "Ni 0.002 1.398 2.083", "Ni 1.472 -2.029 -0.062", "Al -1.377 -0.672 2.013", "Al 1.378 -0.673 2.012", "Ni 1.414 0.041 -2.115", "Ni -1.415 0.041 -2.116", "Al 0.000 -1.941 -2.004", "Al 2.801 0.051 -0.118", "Al -2.801 0.052 -0.119", "Al 0.000 2.027 -2.010", "Ni 0.000 -2.723 2.052", "Ni -2.854 1.325 2.051", "Ni 2.856 1.325 2.051", "Al 0.000 -4.004 -0.096", "Al 2.863 -1.982 -2.073", "Al -2.863 -1.982 -2.073", "Al 2.856 2.068 -2.057", "Al -2.855 2.068 -2.056", "Al 0.001 0.072 -4.124", "Ni 0.002 -0.702 4.066", "Al -1.441 3.368 2.101", "Al 1.444 3.369 2.101", "Ni -2.868 -2.715 2.058", "Ni 2.870 -2.715 2.058", "Al -1.430 1.332 4.061", "Al 1.432 1.332 4.061"], "at_the_reference": ["Ni 0.000 0.000 0.000", "Ni 1.446 -0.003 2.037", "Ni 1.444 2.040 -0.001", "Ni -1.445 0.003 -2.038", "Ni -1.446 -2.040 0.001", "Ni -1.447 -0.003 2.040", "Ni 1.446 0.003 -2.041", "Ni -1.446 2.042 -0.001", "Ni 1.447 -2.042 0.001", "Al 0.000 1.978 1.975", "Al 0.000 -1.980 1.976", "Al 0.000 -1.977 -1.979", "Al 0.000 1.983 -1.980", "Al 2.807 0.000 -0.001", "Al -2.807 0.001 0.000", "Al 0.000 0.004 -4.049", "Al 0.000 -4.050 -0.001", "Al -0.001 0.005 4.051", "Al 2.866 2.028 2.022", "Al -2.866 2.027 2.022", "Al 2.866 -2.030 2.023", "Al 2.866 -2.026 -2.026", "Al -2.867 -2.029 2.023", "Al -2.866 -2.026 -2.026", "Al 2.866 2.031 -2.027", "Al -2.866 2.032 -2.027"]}, "notes_on_the_results": {"doubts": ["The two farthest sites differ by 0.030 eV, or 14% of the largest energy near the fault, so the reference is that uncertain."]}, "run_times": ["r²SCAN relaxation of the perfect crystal, in the DFT code (2 atoms): 16 s on 8 vCPUs (AMD EPYC).", "a search of a boundary's structures on the learned potential PET-MAD (24 atoms): 40 s on 16 vCPUs (AMD EPYC).", "r²SCAN relaxation of a fault, with single points of it and of the perfect crystal, in the DFT code (24 atoms): 543 s on 16 vCPUs (AMD EPYC).", "a search of a guest's sites and forms on the learned potential PET-MAD (144 atoms): 40 s on 16 vCPUs (AMD EPYC).", "r²SCAN runs of the wide cell without a guest, in the DFT code, 2 runs (144 atoms): 270 to 497 s each on 16 vCPUs (AMD EPYC).", "r²SCAN relaxation and single point of a guest at one site, in the DFT code, 5 runs (144 atoms): 886 to 1,739 s each on 32 vCPUs (AMD EPYC, Intel Xeon).", "PBEsol search for the perfect crystal's volume, in the DFT code (2 atoms): 5 s on 8 vCPUs (AMD EPYC).", "PBEsol single points on r²SCAN's structures, in the DFT code, 3 runs (144 atoms): 671 to 1,842 s each on 16 vCPUs (AMD EPYC, Intel Xeon).", "RPBE search for the perfect crystal's volume, in the DFT code (2 atoms): 7 s on 8 vCPUs (AMD EPYC).", "RPBE single points on r²SCAN's structures, in the DFT code, 3 runs (144 atoms): 723 to 802 s each on 16 vCPUs (AMD EPYC, Intel Xeon)."]}